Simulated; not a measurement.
{"series": "Adsorption of RuCpEt(CO)2 on H-ended (100) faces", "what_changes": "the semiconductor", "about": "These values are gathered from the members' own records, and the series may have further members that aren't given here. A pair of members is compared in the methods that have both. The methods disagree on it if two put it in opposite orders, each by more than any stated margin, and it's otherwise too close to tell if one is within that margin. Signs are counted likewise. A percentage is null where the mean size is within the margin. Agreement between methods doesn't show that they're right.", "quantities": [{"quantity": "adsorption energy, in eV", "methods_and_checks": ["Plane-wave PAW DFT, with one adsorbate in a periodic slab's cell. A learned potential proposed the poses, r²SCAN+rVV10 relaxed the best, and the other functionals took its lowest structure, which they relaxed again on metals and left as it was elsewhere, so another form may be lower in them. Each value is for the lowest structure found in which the adsorbate stays whole, counted from the clean slab and the free adsorbate, and is negative for binding. A member that reacted in every start, or in effect in its lowest structure, is missing. Reactions weren't searched for and no barrier was calculated, so a member with no remark on a lower product may be only metastable too. Members can also differ in their cell, as each one's coverage shows, and unlike surfaces in their slab's thickness and in how fully they're ended."], "members": [{"member": "diamond(100)-(2×1), with one H on each dimer atom", "note": "1.0 per nm²; no bond to the surface; its class is unchecked against measurements", "r²SCAN+rVV10": -0.6, "rev-vdW-DF2": -0.5, "RPBE-D3": -0.57, "HSE06-D3": -0.62, "ωB97M-V": -0.73}, {"member": "Si(100)-(2×1), with one H on each dimer atom", "note": "0.8 per nm²; no bond to the surface; its class is unchecked against measurements", "r²SCAN+rVV10": -0.52, "rev-vdW-DF2": -0.49, "RPBE-D3": -0.47, "HSE06-D3": -0.64, "ωB97M-V": -0.63}, {"member": "Si₀.₅Ge₀.₅(100)-(2×1), with one H on each dimer atom", "note": "0.8 per nm²; no bond to the surface; its class is unchecked against measurements", "r²SCAN+rVV10": -0.54, "rev-vdW-DF2": -0.49, "RPBE-D3": -0.49, "HSE06-D3": -0.66, "ωB97M-V": -0.64}], "agreement": {"margin": 0.05, "all methods": {"on_each_member's_sign": {"agree": 3, "disagree": 0}, "on_each_pair's_order": {"agree": 0, "disagree": 0, "too_close_to_tell": 3}}, "rev-vdW-DF2 against r²SCAN+rVV10": {"on_each_member's_sign": {"agree": 3, "disagree": 0}, "on_each_pair's_order": {"agree": 0, "disagree": 0, "too_close_to_tell": 3}, "mean_difference": 0.06, "mean_absolute_difference_as_percent_of_the_mean_size": 10.8, "mean_absolute_difference_in_changes_between_members_as_percent_of_their_mean_size": 87.5}, "RPBE-D3 against r²SCAN+rVV10": {"on_each_member's_sign": {"agree": 3, "disagree": 0}, "on_each_pair's_order": {"agree": 2, "disagree": 0, "too_close_to_tell": 1}, "mean_difference": 0.0433, "mean_absolute_difference_as_percent_of_the_mean_size": 7.8, "mean_absolute_difference_in_changes_between_members_as_percent_of_their_mean_size": 25.0}, "HSE06-D3 against r²SCAN+rVV10": {"on_each_member's_sign": {"agree": 3, "disagree": 0}, "on_each_pair's_order": {"agree": 0, "disagree": 0, "too_close_to_tell": 3}, "mean_difference": -0.0867, "mean_absolute_difference_as_percent_of_the_mean_size": 15.7, "mean_absolute_difference_in_changes_between_members_as_percent_of_their_mean_size": 125.0}, "ωB97M-V against r²SCAN+rVV10": {"on_each_member's_sign": {"agree": 3, "disagree": 0}, "on_each_pair's_order": {"agree": 2, "disagree": 0, "too_close_to_tell": 1}, "mean_difference": -0.113, "mean_absolute_difference_as_percent_of_the_mean_size": 20.5, "mean_absolute_difference_in_changes_between_members_as_percent_of_their_mean_size": 37.5}}}]}